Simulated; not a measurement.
{"material": "I4₁/amd ZrSiO₄(110) on R-3m CsICl₂(10-11)", "family": "junctions of semiconductors and insulators", "design": {"substrate": "CsICl2", "film": "ZrSiO4", "fit": 1}, "method": "One abrupt interface between two stoichiometric slabs in vacuum, at 0 K, with the film strained to the substrate. Indices are on the axes of each space group's standard setting. Each crystal was relaxed beforehand in r²SCAN+rVV10 in VASP. The learned potential PET-MAD ranked its faces and endings, and with D3 chose the arrangement, and but for magnetic metals and some other magnets set the film's thinning and inner displacements and each slab's far face, which DFT holds as they are. r²SCAN+rVV10 in our DFT code (PAW, 480 eV, dipole correction) relaxed up to 6 Å on each side of the interface, and the same atoms of each slab alone, for up to three pairs of endings. The values are those of the pair with the highest work of separation less the cost of its two cuts, which is the potential's less what the bare slabs gain in DFT. Band edges are those of the unstrained bulk crystals in HSE06, plus any spin–orbit shift from r²SCAN in VASP, lined up by the atoms' potentials in each slab's middle, and followed to the interface along any field there.", "check_against_measurements": {"summary": "The valence offsets were compared with published measurements on 103 pairs, whatever face was measured, and the conduction offsets on 40, many of them derived from measured gaps. They were 0.91 and 0.93 eV off (root mean square). Half of the valence offsets were within 0.38 eV, but 19 missed by over 1 eV, and the worst by 3.9 eV. Sorted afterwards, those with a face that is said to be made neutral by a partly filled plane, or with a warning of a field, did no better than predicting no change, and those with a gap of over 6 eV were about 1.2 eV off. The work and the dipole are unchecked. About a fifth of the library was added after this comparison: most of its magnets, ordered alloys and semimetals, every crystal of over 24 atoms, and those with Pr, Nd or a noble gas.", "properties": {"valence offset": {"bar": "missed, with a mean error in a change of 0.92 eV, against a bar of 0.35 and 1.76 for predicting no change", "least_change_taken_as_resolved": "0.95 eV"}, "conduction offset": {"bar": "missed, with a mean error in a change of 0.70 eV, against a bar of 0.35 and 1.42 for predicting no change", "least_change_taken_as_resolved": "0.95 eV"}}}, "warnings": ["Nothing tests how far the two crystals would react in time, or whether this interface could be grown. Other faces, endings or oxygen contents can give very different values."], "caution": "Some of these results are doubtful; see the notes after them.", "substrate": {"formula": "CsICl2", "space_group": "R-3m", "lattice_lengths_A": [6.236, 6.236, 12.248], "face": "(10-11)", "cells_in_the_ending": 2, "outer_planes_before_relaxing": "I, Cl₂ at 1.0 Å, Cs₂ at 2.5 Å", "on_the_relaxed_bare_face": "each element's outermost atom lies at a depth of 0.0 Å for I, 0.1 Å for Cl and 2.2 Å for Cs", "hse06_gap_eV": 3.21, "r2scan_rvv10_gap_without_spin_orbit_coupling_eV": 2.47, "spin_orbit_coupling_included": true, "bare_ionisation_energy_eV": 7.77, "bare_electron_affinity_eV": 4.57}, "film": {"formula": "ZrSiO4", "space_group": "I4_1/amd", "lattice_lengths_A": [6.605, 6.605, 5.99], "face": "(110)", "cells_in_the_ending": 1, "outer_planes_before_relaxing": "O₂, ZrSi at 0.9 Å, O₂ at 1.7 Å, O₂ at 2.3 Å", "on_the_relaxed_bare_face": "each element's outermost atom lies at a depth of 0.0 Å for O, 0.8 Å for Si and 1.0 Å for Zr", "note": "The lattice lengths are the unstrained crystal's, and the bare levels the strained film's.", "hse06_gap_eV": 6.49, "r2scan_rvv10_gap_without_spin_orbit_coupling_eV": 5.27, "spin_orbit_coupling_included": true, "bare_ionisation_energy_eV": 9.11, "bare_electron_affinity_eV": 2.62}, "fit": "2 cells of ZrSiO₄(110) on 2 of CsICl₂(10-11), with [1-11] along [01-1-1], in 55.7 Å² and 128 atoms; the film is strained by +4.1% and −4.5% in the plane and +0.9% along its normal", "values": {"valence_offset_eV": -2.14, "conduction_offset_eV": 1.14, "work_of_separation_J_per_m2": 0.55, "shortest_distance_across_A": 2.12, "interface_dipole_eV": -0.8, "alignment": "straddling (type I), with the lower conduction edge in CsICl₂ and the higher valence edge in CsICl₂"}, "standard_errors": {"valence_offset_eV": 0.05, "conduction_offset_eV": 0.05, "interface_dipole_eV": 0.05, "shortest_distance_across_A": 0.01}, "definitions": {"valence_offset_eV": "The film's valence edge less the substrate's.", "conduction_offset_eV": "The film's conduction edge less the substrate's.", "work_of_separation_J_per_m2": "The energy to part the interface into two relaxed slabs, with the film still strained.", "shortest_distance_across_A": "The shortest distance between an atom of the substrate and one of the film.", "interface_dipole_eV": "How far joining raises the film's levels against the substrate's, from where a common vacuum level puts them.", "standard_errors": "Rough allowances for tied endings, a field in a slab, charge in r²SCAN's bands or a semimetal's gap on the k-mesh. They aren't statistical, and leave out the method's own error."}, "search": ["the learned potential PET-MAD, with D3's dispersion, relaxed 32 placings of 2 pairs of endings, and has a work of separation of 0.56 J/m² for this one", "CsICl₂(10-11) is made neutral by a partly filled outer plane, and ends, before relaxing and in 2 cells of its face, in I, Cl₂ at 1.0 Å, Cs₂ at 2.5 Å", "ZrSiO₄ ends, before relaxing and in one cell of its face, in O₂, ZrSi at 0.9 Å, O₂ at 1.7 Å, O₂ at 2.3 Å"], "other_endings": ["in the same DFT with CsICl₂ ending in Cl, I at 1.0 Å, Cl at 2.1 Å, which ranks 0.01 J/m² behind: valence offset −2.24 eV, conduction offset +1.04 eV, dipole −0.90 eV and work of separation 0.54 J/m², with a bare ionisation energy of 7.77 eV for CsICl₂ and O–I nearest across (its joined cell's furthest atom, of Cl, moved 2.97 Å; less sure, for a rearranged joined cell, a rearranged bare slab and the start of a reaction or of mixing)", "another pair of endings ties with the first, in this ranking or in the potential's alone, so its values could have come first"], "bonding": "shortest distance across 2.12 Å (O–I, the film's atom first); contacts within 1.17 times their covalent radii and 0.7 Å of both atoms' shortest: O–I 1.8 per nm² at 2.12 Å, Zr–Cl 1.8 per nm² at 2.50 Å, O–Cs 1.8 per nm² at 3.30 Å", "structure": {"cell_A": [[1.871, 5.112, 0.0], [-9.016, 5.112, 0.0], [0.0, 0.0, 53.76]], "symbols": "I Cl Cl Cs Cs Cl Cl I I Cl Cl Cs Cs Cl Cl I I Cl Cl Cs Cs Cl Cl I I Cl Cl Cs Cs Cl Cl I O O Zr Si O O O O Zr Si O O O O Zr Si O O O O Zr Si O O O O Zr Si O O O O Zr Si O O O O Zr Si O O O O Zr Si O O O O Zr Si O O O O Zr Si O O O O Zr Si O O O O Zr Si O O O O Zr Si O O O O Zr Si O O O O Zr Si O O O O Zr Si O O", "substrate_atoms": 32, "positions_from_the_learned_potential_A": [[-5.7, 6.72, 7.53], [-8.07, 5.9, 8.33], [-3.35, 7.4, 7.01], [-5.4, 3.92, 10.02], [0.39, 3.9, 9.81], [-6.08, 7.19, 11.44], [-2.57, 1.97, 11.11], [-8.01, 5.84, 12.43], [-2.57, 5.77, 12.29], [0.98, 4.49, 13.43], [-4.47, 4.49, 13.43], [-5.27, 7.73, 14.88], [-1.7, 2.62, 14.88], [-7.95, 5.85, 16.32], [-2.51, 5.85, 16.32], [1.02, 4.52, 17.35], [-4.42, 4.52, 17.35], [-0.89, 3.18, 18.38], [-4.47, 8.29, 18.38], [-7.14, 6.42, 19.82], [-1.7, 6.42, 19.82], [1.06, 4.55, 21.26], [-4.38, 4.55, 21.26], [-0.8, 3.19, 22.38], [-4.45, 8.32, 22.19], [-2.64, 1.8, 23.48], [-6.38, 7.02, 23.25], [-8.77, 5.29, 24.96], [-3.21, 4.8, 25.22], [-1.42, 2.78, 27.25], [-3.97, 7.97, 25.63], [-6.01, 7.53, 27.15], [-5.1, 5.11, 46.75], [-2.15, 2.84, 46.75], [-3.62, 3.98, 45.75], [-1.84, 1.42, 45.95], [-4.06, 6.27, 44.98], [-1.31, 6.79, 44.98], [-2.24, 4.37, 44.32], [-5.0, 3.59, 44.31], [-2.69, 6.53, 43.47], [-0.9, 3.98, 43.45], [-0.86, 5.35, 42.58], [-4.52, 7.72, 42.58], [-3.67, 2.6, 41.98], [-3.58, 5.35, 41.98], [-1.84, 1.42, 41.1], [-3.62, 3.98, 41.1], [-2.32, 3.54, 40.22], [-4.93, 4.41, 40.22], [-3.99, 6.97, 39.62], [-1.38, 6.1, 39.62], [-0.9, 3.98, 38.75], [-2.69, 6.54, 38.74], [-4.51, 2.8, 37.87], [-2.73, 5.16, 37.87], [-5.45, 5.16, 37.26], [-1.79, 2.8, 37.27], [-3.62, 3.98, 36.39], [-1.84, 1.42, 36.39], [-4.11, 6.1, 35.51], [-3.14, 1.85, 35.51], [-2.21, 4.41, 34.91], [-5.04, 3.55, 34.91], [-2.69, 6.53, 34.04], [-0.9, 3.98, 34.03], [-0.84, 5.34, 33.13], [-4.52, 7.72, 33.16], [-3.64, 2.6, 32.55], [-3.57, 5.35, 32.56], [-1.78, 1.41, 31.64], [-3.66, 3.98, 31.7], [-2.35, 3.6, 30.77], [-5.01, 4.37, 30.9], [-4.05, 6.86, 30.16], [-1.36, 6.23, 30.17], [-1.11, 4.13, 29.33], [-2.69, 6.67, 29.23], [-4.71, 3.02, 28.54], [-2.53, 5.32, 28.34], [0.34, 5.11, 46.75], [-5.72, 7.95, 46.75], [-7.19, 9.09, 45.75], [-5.41, 6.53, 45.95], [-0.49, 1.16, 44.98], [-6.75, 6.79, 44.98], [-7.68, 4.37, 44.32], [0.44, 3.59, 44.31], [-8.13, 6.53, 43.47], [-6.34, 3.98, 43.45], [-6.3, 5.35, 42.58], [-0.95, 2.61, 42.58], [-7.24, 7.72, 41.98], [-0.01, 0.24, 41.98], [-5.41, 6.54, 41.1], [-7.2, 9.09, 41.1], [-5.89, 8.66, 40.22], [0.52, 4.41, 40.22], [-0.42, 1.85, 39.62], [-6.83, 6.1, 39.62], [-6.35, 3.98, 38.75], [-8.13, 6.54, 38.74], [0.93, 2.8, 37.87], [-8.18, 5.16, 37.87], [-0.01, 5.16, 37.26], [-5.37, 7.91, 37.27], [-7.2, 9.09, 36.39], [-5.41, 6.53, 36.39], [-0.54, 0.99, 35.51], [-6.71, 6.97, 35.51], [-7.65, 4.41, 34.91], [0.4, 3.55, 34.91], [-8.13, 6.53, 34.04], [-6.34, 3.98, 34.03], [-6.3, 5.37, 33.19], [-0.96, 2.61, 33.14], [-7.31, 7.72, 32.54], [-0.01, 0.24, 32.49], [-5.4, 6.52, 31.7], [-7.25, 9.07, 31.63], [-5.92, 8.58, 30.8], [0.48, 4.43, 30.71], [-0.41, 1.86, 30.07], [-6.83, 6.0, 30.31], [-6.39, 3.96, 29.4], [-8.06, 6.46, 29.29], [-7.7, 7.79, 28.45], [-7.93, 5.09, 28.42]], "relaxed_positions_A": [[-5.7, 6.72, 7.53], [-8.07, 5.9, 8.33], [-3.35, 7.4, 7.01], [-5.4, 3.92, 10.02], [0.39, 3.9, 9.81], [-6.08, 7.19, 11.44], [-2.57, 1.97, 11.11], [-8.01, 5.84, 12.43], [-2.57, 5.77, 12.29], [0.98, 4.49, 13.43], [-4.47, 4.49, 13.43], [-5.27, 7.73, 14.88], [-1.7, 2.62, 14.88], [-7.95, 5.85, 16.32], [-2.51, 5.85, 16.32], [1.02, 4.52, 17.35], [-4.42, 4.52, 17.35], [-0.89, 3.18, 18.38], [-4.47, 8.29, 18.38], [-7.14, 6.42, 19.82], [-1.7, 6.42, 19.82], [1.06, 4.55, 21.26], [-4.38, 4.55, 21.26], [-0.8, 3.19, 22.37], [-4.42, 8.3, 22.19], [-2.64, 1.78, 23.47], [-6.36, 6.98, 23.23], [-8.78, 5.19, 24.72], [-3.25, 4.75, 25.16], [-1.5, 2.72, 27.3], [-4.01, 7.9, 25.64], [-6.06, 7.55, 27.14], [-5.11, 5.13, 46.74], [-2.16, 2.85, 46.74], [-3.63, 3.99, 45.75], [-1.85, 1.43, 45.95], [-4.07, 6.28, 44.98], [-1.32, 6.81, 44.97], [-2.25, 4.38, 44.31], [-5.01, 3.6, 44.31], [-2.7, 6.54, 43.46], [-0.91, 3.99, 43.44], [-0.87, 5.36, 42.57], [-4.53, 7.73, 42.58], [-3.68, 2.62, 41.97], [-3.59, 5.36, 41.97], [-1.85, 1.44, 41.09], [-3.63, 3.99, 41.09], [-2.33, 3.56, 40.21], [-4.94, 4.42, 40.22], [-4.0, 6.98, 39.61], [-1.39, 6.11, 39.61], [-0.91, 3.99, 38.74], [-2.7, 6.55, 38.74], [-4.52, 2.81, 37.86], [-2.74, 5.17, 37.86], [-5.46, 5.17, 37.26], [-1.8, 2.81, 37.26], [-3.63, 3.99, 36.38], [-1.85, 1.43, 36.38], [-4.12, 6.11, 35.5], [-3.15, 1.87, 35.5], [-2.22, 4.42, 34.9], [-5.05, 3.56, 34.9], [-2.7, 6.55, 34.03], [-0.91, 3.99, 34.02], [-0.84, 5.36, 33.13], [-4.53, 7.73, 33.15], [-3.66, 2.61, 32.55], [-3.57, 5.36, 32.56], [-1.8, 1.43, 31.64], [-3.67, 3.99, 31.71], [-2.36, 3.63, 30.77], [-5.02, 4.38, 30.91], [-4.06, 6.86, 30.15], [-1.37, 6.25, 30.17], [-1.13, 4.15, 29.32], [-2.7, 6.69, 29.22], [-4.73, 3.05, 28.54], [-2.53, 5.33, 28.33], [0.33, 5.13, 46.74], [-5.73, 7.96, 46.74], [-7.2, 9.1, 45.75], [-5.42, 6.54, 45.95], [-0.5, 1.17, 44.98], [-6.76, 6.81, 44.97], [-7.69, 4.38, 44.31], [0.43, 3.6, 44.31], [-8.14, 6.54, 43.46], [-6.35, 3.99, 43.44], [-6.31, 5.36, 42.57], [-0.96, 2.62, 42.58], [-7.25, 7.73, 41.97], [-0.02, 0.25, 41.97], [-5.42, 6.55, 41.09], [-7.21, 9.1, 41.09], [-5.9, 8.67, 40.21], [0.51, 4.42, 40.22], [-0.43, 1.87, 39.61], [-6.84, 6.11, 39.61], [-6.35, 3.99, 38.74], [-8.14, 6.55, 38.74], [0.92, 2.81, 37.86], [-8.19, 5.17, 37.86], [-0.02, 5.17, 37.26], [-5.38, 7.92, 37.26], [-7.2, 9.1, 36.38], [-5.42, 6.55, 36.38], [-0.55, 1.0, 35.5], [-6.72, 6.98, 35.5], [-7.66, 4.42, 34.9], [0.39, 3.56, 34.9], [-8.14, 6.55, 34.03], [-6.35, 3.99, 34.02], [-6.3, 5.39, 33.19], [-0.98, 2.62, 33.14], [-7.33, 7.74, 32.55], [-0.02, 0.25, 32.49], [-5.41, 6.53, 31.68], [-7.26, 9.08, 31.62], [-5.93, 8.58, 30.81], [0.47, 4.45, 30.71], [-0.41, 1.87, 30.09], [-6.84, 6.03, 30.31], [-6.41, 3.98, 29.4], [-8.08, 6.47, 29.3], [-7.72, 7.79, 28.43], [-7.96, 5.09, 28.45]], "largest_force_eV_per_A": 0.064}, "notes_on_the_results": {"warnings": ["CsICl₂'s bare levels, and so the dipole, are those of its partly filled plane, and may be far from a real surface's. So may the line-up, where the crystals hardly bond.", "The joined cell has rearranged, moving an atom of Cl in CsICl₂ by 1.4 Å, and another search could end elsewhere.", "Alone, the slab of CsICl₂ has rearranged, moving an atom of Cl by 2.1 Å. Its bare levels are that slab's, and the work is measured against it."]}, "run_times": ["structure search with the learned potential PET-MAD and D3 (128 atoms): 445 s on 16 vCPUs (AMD EPYC).", "r²SCAN+rVV10 potentials and edges of a bulk crystal in our DFT code, 2 runs (4 to 12 atoms): 5 to 6 s each on 16 vCPUs (AMD EPYC, Intel Xeon).", "HSE06 band edges of a bulk crystal in our DFT code, 2 runs (4 to 12 atoms): 6 to 9 s each on 16 vCPUs (AMD EPYC).", "r²SCAN+rVV10 relaxation of a slab in our DFT code, 5 runs (32 to 128 atoms): 43 to 369 s each on 16 vCPUs (AMD EPYC).", "r²SCAN+rVV10 single point of a slab in our DFT code, 5 runs (32 to 128 atoms): 18 to 72 s each on 16 vCPUs (AMD EPYC)."]}